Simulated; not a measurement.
{"reaction": "Zr(N(CH3)2)4 + AlH3 → ZrH(N(CH3)2)3 + AlH2(N(CH3)2)", "what": "Exchange of ligands in the gas: N(CH3)2 on Zr changes places with H on the Al of AlH3.", "about": "One reaction of two uncharged molecules in the gas. The first is a precursor for atomic layer or chemical vapour deposition, a fragment of one or the product of its earlier exchanges, and the other a co-reactant, etchant, by-product or radical that it may meet. Such reactions run where doses overlap, and are only analogues of those on a surface. The reaction was listed by rule, so the same pair may react faster in another way, and its molecules may never have been made. Each is taken as a monomer, though some, such as BH3 and many of Al's, dimerise. Formulas show which atoms are joined, and no multiple bonds.", "method": {"program": "PySCF 2.15.1, in Gaussian basis sets with density fitting. Elements beyond Kr have scalar-relativistic core potentials, and lighter ones no relativity.", "search": "The learned potential OrbMol-v2 searched each molecule's shapes, conformers and spins. It sought the path from random guesses with the bonds half made, and by drawing the free molecules together, and followed each saddle down on both sides. Isomers of one complex are taken to interconvert freely.", "structures": "The lowest few forms of each molecule and the lowest path's saddles were relaxed in ωB97X-D3(BJ), in def2-TZVP with def2-SVP on C and H. So were that path's intermediates, and the reactants' complex and the deepest one where the potential binds them by over 34 kJ/mol, in one whole spin. That functional also gave the harmonic vibrations (by finite differences), the dipoles, the Mayer bond orders and the Hirshfeld charges, whose free atoms are spherical, spin-restricted Hartree–Fock ones.", "energies": "Single points on those structures in def2-TZVPD, with no counterpoise correction. ωB97M-V is the main method, and each molecule has the spin that is lowest in it. Open shells are unrestricted, and so is a singlet saddle, pair's complex or molecule with a partly filled d shell, where ωB97X-D3(BJ) finds that lower. Those states were tested for stability only in that functional, from which the others start. The d⁰ molecules of Cr, Ru and Os were tested too, unless a doubt says otherwise, but are taken as open shells only where all four functionals prefer that by 8 kJ/mol or more, since exact exchange favours it. Other singlet molecules are restricted and untested. r²SCAN has no exact exchange, and usually puts barriers too low. Spin–orbit coupling is left out, but for the levels of free O, OH and halogen atoms, which are from separate first-order PBE0 runs in our DFT code.", "thermal_terms": "Ideal gases at 1 bar, of rigid rotors with unscaled harmonic vibrations, each in one conformer. The entropy of modes under about 100 cm⁻¹ is damped by Grimme's formula. All the methods share these terms.", "rates": "Transition-state theory from the free reactants over each saddle, with Eckart's tunnelling. That is in series with their meeting, as hard spheres 5 Å across, and with the products' parting, by detailed balance with such a meeting (or for a single product, with its falling apart at kT/h). They're forward rates, in the limit of high pressure, with any complex in a steady state. An error of 10 kJ/mol changes one eightfold at 300 °C. The shared entropies' error can be tenfold too, and isn't in the spread."}, "known_errors": ["Against measurements on small molecules, ωB97M-V missed three of our five marks. Its reaction enthalpies are off by 7 kJ/mol on average (8%) in 27 cases with no transition metal, which passed, and by 20 (24%) in 14 with one, which missed. Its 16 rates of abstraction are off threefold on average, which passed. Its 12 other rates are off twentyfold, and their changes between like cases by 106%, which missed. The worst are its only two of transition metals: Ti(NMe2)4 with NH3 is ten million times too slow, for no known reason, and Fe(CO)4 with H2, which changes spin, 20,000 times too fast. Its 20 activation energies are off by 7 kJ/mol (42%), which missed. In that order CCSD(T), which lacks that Ti case, is off by 6%, 16%, elevenfold, eightfold and 21%. Four more cases have no calculated rate. Nearly all the rates are of silanes and germanes, and none is of Mo, W, Ru, Rh or Ir, nor of an exchange between centres, a silylation, an addition to an oxo or a transfer of O.", "In 47 random cases with a rate, most of them small, a separate search from other random starts gave one over ten times higher in 1 (2%), by 300,000 times, and over ten times lower in 2.", "DFT refines only the potential's lowest saddle for a stage, unless that fails. "], "molecules": {"Zr(N(CH3)2)4": {"spin": "singlet", "reacting_bonds": ["Zr–N 2.05 Å, order 0.90"], "charges_e": ["Zr +0.67"], "dipole_D": 0.02, "symmetry_number": 2}, "AlH3": {"spin": "singlet", "reacting_bonds": ["Al–H 1.59 Å, order 0.95"], "charges_e": ["Al +0.49"], "dipole_D": 0.0, "symmetry_number": 6}, "ZrH(N(CH3)2)3": {"spin": "singlet", "reacting_bonds": ["Zr–H 1.90 Å, order 0.96"], "charges_e": ["Zr +0.57"], "dipole_D": 2.26, "symmetry_number": 3}, "AlH2(N(CH3)2)": {"spin": "singlet", "reacting_bonds": ["Al–N 1.77 Å, order 1.20"], "charges_e": ["Al +0.49"], "dipole_D": 1.06, "symmetry_number": 2}}, "reaction_enthalpy_at_298_K_kJ_mol": {"ωB97M-V": -7.8, "PW6B95-D3(BJ)": -6.4, "PBE0-D3(BJ)": -3.0, "r²SCAN-D4": -6.9, "range": "4.8 kJ/mol, of values near zero", "signs": "agree"}, "of_which_zero_point_kJ_mol": 8.4, "reaction_entropy_at_298_K_J_mol_K": 6.1, "ωB97M-V_reaction_free_energy_at_1_bar_kJ_mol": {"100 °C": -11.3, "200 °C": -13.8, "300 °C": -16.6, "400 °C": -19.6}, "paths": [{"whole_spin": "singlet", "tries": 88, "path": "The lowest found. A lower one may exist.", "stages": [{"no_barrier": "On the potential the free reactants can fall together into an intermediate with both the old and the new bonds with no barrier. ωB97X-D3(BJ) single points at 27 places on that approach, from +8 to -200 kJ/mol over those molecules in their lowest spins, show none over 4 kJ/mol, though one between two of them wouldn't show, and that functional and basis tend to bind more than ωB97M-V does."}, {"no_barrier": "On the potential the free products can fall together into an intermediate with both the old and the new bonds with no barrier. ωB97X-D3(BJ) single points at 25 places on that approach, from +7 to -196 kJ/mol over those molecules in their lowest spins, show none over 4 kJ/mol, though one between two of them wouldn't show, and that functional and basis tend to bind more than ωB97M-V does."}], "lowest_complexes_found": [{"what": "the products' complex", "enthalpy_over_the_free_reactants_at_298_K_kJ_mol": {"ωB97M-V": -179.4, "PW6B95-D3(BJ)": -176.4, "PBE0-D3(BJ)": -172.9, "r²SCAN-D4": -170.3, "range": "9.1 kJ/mol, 5% of their mean size", "signs": "agree"}, "entropy_at_298_K_J_mol_K": -187.3, "parting": ["Zr–N 2.32 Å, order 0.44", "Al–H 4.27 Å, order 0.00"], "forming": ["Zr–H 1.89 Å, order 0.96", "Al–N 1.92 Å, order 0.66"], "other_bonds_between_the_two": ["N–Al 1.92 Å, order 0.66"], "charge_on_the_first_reactants_atoms_e": 0.23}, {"what": "an intermediate with both the old and the new bonds", "enthalpy_over_the_free_reactants_at_298_K_kJ_mol": {"ωB97M-V": -166.7, "PW6B95-D3(BJ)": -173.2, "PBE0-D3(BJ)": -169.7, "r²SCAN-D4": -169.3, "range": "6.5 kJ/mol, 4% of their mean size", "signs": "agree"}, "entropy_at_298_K_J_mol_K": -173.7, "parting": ["Zr–N 2.25 Å, order 0.48", "Al–H 1.66 Å, order 0.65"], "forming": ["Zr–H 2.18 Å, order 0.31", "Al–N 1.92 Å, order 0.64"], "other_bonds_between_the_two": ["Zr–Al 3.01 Å, order 0.22"], "charge_on_the_first_reactants_atoms_e": 0.18}]}], "rates": {"no_saddle": "The methods enter only by the reaction's free energy, so their agreement says nothing of the rate's error.", "°C": [100, 200, 300, 400], "log10_rate_constant_cm3_per_molecule_and_s": {"ωB97M-V": [-9.4, -9.3, -9.3, -9.3], "PW6B95-D3(BJ)": [-9.4, -9.3, -9.3, -9.3], "PBE0-D3(BJ)": [-9.4, -9.4, -9.3, -9.3], "r²SCAN-D4": [-9.4, -9.3, -9.3, -9.3], "range": [0.0, 0.1, 0.0, 0.0]}, "ωB97M-V_log10_chance_per_collision": [0.0, 0.0, 0.0, 0.0], "ωB97M-V_limited_at_300_°C_by": "the reactants' meeting, so this is only a ceiling, and the need to line up can make the real rate far lower"}, "doubts": ["Some of these results are doubtful; see the notes after them."], "notes_on_the_results": {"doubts": ["At 100 °C and 1 bar a complex's free energy in ωB97M-V is 99 kJ/mol under both the free reactants' and the products'. So once collisions have cooled it the pair can be held there, and the products may come far more slowly than this rate, which counts only free reactants."]}, "run_times": ["search over shapes, conformers and spins, with the learned potential OrbMol-v2, 2 runs (29 to 37 atoms): 101 to 177 s each on 16 vCPUs (AMD EPYC).", "ωB97X-D3(BJ) relaxations and vibrations, and single points in four functionals, in PySCF, 2 runs (29 to 37 atoms): 1,481 to 5,723 s each on 16 vCPUs (AMD EPYC).", "search over shapes, conformers and spins, with the learned potential OrbMol-v2, 2 runs (4 to 12 atoms): 13 to 33 s each on 4 vCPUs (AMD EPYC, Intel Xeon).", "ωB97X-D3(BJ) relaxations and vibrations, and single points in four functionals, in PySCF, 2 runs (4 to 12 atoms): 15 to 282 s each on 4 vCPUs (AMD EPYC).", "search for a reaction's path, with the learned potential OrbMol-v2 (41 atoms): 3,181 s on 16 vCPUs (AMD EPYC).", "ωB97X-D3(BJ) single points along a path, in PySCF, 2 runs (41 atoms): 1,044 to 1,624 s each on 32 vCPUs (AMD EPYC).", "ωB97X-D3(BJ) relaxation of a complex, its vibrations, and single points in four functionals, in PySCF, 2 runs (41 atoms): 5,541 to 6,524 s each on 32 vCPUs (AMD EPYC)."]}